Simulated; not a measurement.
{"material": "amorphous Si₅₈Mg₃₇Ti₅ oxide", "family": "silicate, aluminate and oxynitride glasses", "design": {"Al": 0, "Mg": 37, "Sr": 0, "La": 0, "Y": 0, "Sc": 0, "Ta": 0, "Ti": 5, "nitrogen": 0}, "nominal_atomic_percent": {"Si": 22.05, "Mg": 14.07, "Ti": 1.9, "O": 61.98}, "method": "One small cell of this glass, which a learned potential quenched from the melt. r²SCAN in the DFT code relaxed the atoms without spin, in a cell whose volume the potential had set, and HSE06 was run on the result. A gap lies between a cell's highest filled and lowest empty levels at Γ, so tail and defect states count. The formation energy is from the elements' crystals and O₂ and N₂ molecules, with no correction. The quench is many orders of magnitude faster than any real melt's, and the glass has no hydrogen or pores, so a deposited film may be denser or lighter. This composition may crystallise or unmix when it is really melted.", "check_against_measurements": "None of these values has been checked against measurements.", "atoms_in_the_cell": {"Mg": 11, "O": 49, "Si": 17, "Ti": 2}, "shows_crystalline_order": false, "formation_energy_ev_per_atom": -2.933, "r2scan_gap_ev": 3.451, "hse06_gap_ev": 4.804, "relaxation": {"converged": true, "steps": 7, "energy_change_ev": -0.113, "largest_force_left_ev_per_angstrom": 0.044}, "structure_from_the_learned_potential": {"cubic_cell_side_angstrom": 10.175, "positions_angstrom": {"Mg": [[1.424, 0.565, 2.585], [5.561, 4.247, 0.575], [8.759, 2.99, 5.567], [0.902, 2.913, 7.242], [6.775, 5.404, 4.888], [3.308, 5.508, 6.145], [8.754, 4.167, 2.482], [4.598, 8.601, 7.389], [1.381, 6.378, 3.41], [9.818, 8.783, 4.546], [1.775, 9.161, 9.413]], "O": [[7.401, 3.574, 1.176], [4.073, 3.17, 10.07], [4.824, 5.614, 4.65], [5.826, 1.757, 7.256], [2.433, 1.127, 6.18], [7.908, 8.257, 3.884], [4.4, 6.658, 7.506], [1.974, 2.79, 1.511], [9.808, 0.224, 3.353], [9.226, 5.552, 10.076], [4.514, 2.547, 5.164], [1.509, 6.052, 5.334], [6.937, 3.55, 5.546], [2.896, 4.888, 3.023], [1.978, 4.764, 9.962], [7.7, 0.99, 1.875], [0.138, 0.127, 8.6], [2.662, 9.173, 7.715], [1.466, 2.372, 9.161], [5.327, 9.753, 8.698], [9.006, 9.123, 6.494], [9.139, 6.818, 5.925], [7.943, 5.707, 3.352], [5.118, 4.28, 7.176], [9.608, 1.638, 6.678], [3.388, 7.322, 3.323], [8.771, 2.609, 3.67], [8.073, 7.66, 8.434], [3.045, 9.961, 3.085], [5.159, 5.615, 1.917], [0.462, 4.55, 2.837], [1.291, 9.053, 5.318], [5.468, 8.914, 3.635], [6.251, 5.583, 9.262], [6.515, 1.775, 9.812], [7.844, 7.452, 1.323], [9.234, 2.011, 0.037], [6.652, 8.553, 6.071], [7.36, 0.497, 4.45], [2.049, 2.546, 3.997], [9.905, 4.302, 6.409], [1.218, 0.332, 0.648], [2.507, 3.66, 6.384], [3.821, 9.061, 5.493], [0.78, 6.258, 7.804], [10.022, 7.422, 2.996], [1.346, 7.555, 0.127], [6.92, 6.215, 6.749], [7.793, 0.384, 8.2]], "Si": [[0.243, 5.84, 6.321], [7.701, 2.078, 0.669], [5.684, 5.717, 7.717], [1.801, 3.696, 2.849], [8.458, 7.138, 2.803], [0.404, 1.24, 9.808], [5.634, 2.998, 6.279], [9.159, 0.282, 7.403], [2.409, 9.646, 6.21], [4.236, 5.863, 3.165], [2.917, 2.464, 5.404], [8.451, 1.077, 3.323], [3.849, 8.858, 3.827], [7.984, 7.699, 6.789], [6.752, 9.169, 4.547], [6.274, 0.816, 8.51], [2.518, 3.276, 0.007]], "Ti": [[0.789, 6.083, 9.607], [7.786, 6.601, 9.881]]}}, "structure_relaxed_by_dft": {"cubic_cell_side_angstrom": 10.175, "positions_angstrom": {"Mg": [[1.454, 0.613, 2.561], [5.55, 4.268, 0.596], [8.763, 3.003, 5.562], [0.892, 2.922, 7.254], [6.731, 5.39, 4.892], [3.29, 5.515, 6.17], [8.734, 4.157, 2.498], [4.613, 8.581, 7.363], [1.398, 6.367, 3.376], [9.836, 8.79, 4.535], [1.73, 9.132, 9.38]], "O": [[7.391, 3.558, 1.173], [4.035, 3.247, 10.086], [4.784, 5.626, 4.688], [5.814, 1.723, 7.261], [2.446, 1.108, 6.157], [7.927, 8.276, 3.852], [4.391, 6.644, 7.507], [1.974, 2.735, 1.55], [9.841, 0.243, 3.358], [9.165, 5.583, 9.974], [4.512, 2.576, 5.187], [1.505, 6.032, 5.3], [6.935, 3.545, 5.562], [2.891, 4.891, 3.009], [1.892, 4.776, 10.095], [7.717, 0.978, 1.878], [0.17, 0.149, 8.566], [2.696, 9.176, 7.723], [1.448, 2.395, 9.184], [5.414, 9.675, 8.672], [9.004, 9.134, 6.48], [9.149, 6.825, 5.928], [7.945, 5.705, 3.376], [5.134, 4.264, 7.222], [9.648, 1.636, 6.622], [3.397, 7.322, 3.302], [8.775, 2.611, 3.669], [8.067, 7.726, 8.429], [3.039, 9.954, 3.086], [5.202, 5.588, 1.981], [0.457, 4.544, 2.806], [1.291, 9.01, 5.35], [5.474, 8.928, 3.611], [6.243, 5.628, 9.283], [6.478, 1.728, 9.83], [7.847, 7.428, 1.325], [9.216, 2.005, 0.029], [6.65, 8.532, 6.037], [7.385, 0.495, 4.453], [2.045, 2.567, 4.025], [9.903, 4.321, 6.426], [1.202, 0.312, 0.633], [2.497, 3.658, 6.42], [3.833, 9.041, 5.485], [0.857, 6.282, 7.765], [10.032, 7.406, 2.996], [1.259, 7.546, 0.12], [6.924, 6.207, 6.766], [7.838, 0.452, 8.185]], "Si": [[0.258, 5.849, 6.309], [7.68, 2.056, 0.669], [5.682, 5.715, 7.731], [1.8, 3.697, 2.861], [8.464, 7.13, 2.806], [0.394, 1.235, 9.802], [5.636, 2.988, 6.308], [9.184, 0.293, 7.375], [2.425, 9.629, 6.203], [4.236, 5.854, 3.182], [2.919, 2.469, 5.426], [8.467, 1.074, 3.321], [3.859, 8.852, 3.816], [7.986, 7.7, 6.778], [6.762, 9.173, 4.521], [6.292, 0.784, 8.508], [2.484, 3.289, 0.056]], "Ti": [[0.764, 6.083, 9.567], [7.771, 6.655, 9.863]]}}, "run_times": ["a learned potential's quench at 7 K/ps in LAMMPS, 4 melts to a run, 4 runs (400 to 402 atoms): 2,746 to 2,831 s each on 4 vCPUs (Intel Xeon).", "a learned potential's quench of 6 small cells in LAMMPS (79 atoms): 160 s on 4 vCPUs (Intel Xeon).", "r²SCAN relaxation, 6 runs (79 to 81 atoms): 38 to 97 s each on 16 vCPUs (Intel Xeon).", "r²SCAN single point, 6 runs (79 to 81 atoms): 6 to 13 s each on 16 vCPUs (AMD EPYC, Intel Xeon).", "HSE06 single point, 6 runs (79 to 81 atoms): 16 to 26 s each on 16 vCPUs (AMD EPYC, Intel Xeon)."]}